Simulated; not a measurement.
{"property": "energy of slip along a plane", "host": "BP", "host_structure": "zinc-blende", "slip": "slip by 1/2[1 1 0] on (0 0 1)", "series": ["The slip by 1/2[1 1 0] on (0 0 1) in zinc-blende crystals", "Slip in zinc-blende BP"], "definition": "It's the generalised stacking-fault energy: the excess over the perfect crystal, for each unit of area, as the crystal above a plane slips on that below. Its highest value is the unstable fault energy, and isn't a dislocation's Peierls barrier. On the straight path the atoms and the cell relax only along the normal. Its second half mirrors its first. No atom relaxes along the vector, and the plane keeps its smallest cell, so a lower route may exist. Where the plane has unlike gaps between its layers of atoms, the curve is for one of them, which the structure shows.", "method": "r²SCAN, with plane waves and PAW, in a leaning periodic cell of 20 atoms with no vacuum, and one slip plane in its 23 Å. The learned potential PET-MAD mapped 121 shifts, up to 1.1 Å to either side of the straight path. It found no route over 4% lower, and r²SCAN's top fell by under 2% when it was shaken and freed sideways. The plane waves faded out smoothly about a cutoff of 300 eV, with Gaussian smearing of 0.05 eV, and energies are taken to zero width. It was relaxed on 8×8×1 k-points, and its energy is on 14×14×1. The DFT code's search for lower electronic states ran on each final structure, and included magnetic ones. HSE06, PBEsol and LDA repeated the highest points as single points on r²SCAN's structures, at 300, 300 and 300 eV. The structures were scaled by 0.996 for PBEsol and 0.990 for LDA, which brings the pure host to that functional's own volume. HSE06 took the coarser mesh, and its energies add r²SCAN's change from that to the finer one. There is no spin–orbit coupling, and no vibration or temperature. Neighbours are listed out to 2.40 Å, or to 1.22 times the nearest one's distance if that is more.", "known_errors": "The energy of slip hasn't been checked against measurements. Cells half as long again moved six curves' tops by 0.3% on average. A search on a wider grid, with about four times the points, found no lower unbroken path for any of 20 curves drawn at random.", "geometry_r2SCAN": {"vector_in_the_printed_cells_ang": [0.0, 3.208, 0.0], "its_length_ang": 3.208, "gap_between_the_atomic_planes_ang": 1.134}, "straight_path": {"highest_energy_mJ_per_m2": {"r2SCAN": 6264, "HSE06": 6607, "PBEsol": 5787, "LDA": 5967}, "agreement": "The methods agree on the sign. They span 820, or 13% of their mean size.", "its_share_of_the_vector": 0.5, "steepest_slope_r2SCAN_GPa": 76.39, "curve_r2SCAN": {"share_of_the_vector": [0.083, 0.167, 0.25, 0.333, 0.417, 0.5], "energy_mJ_per_m2": [323, 1285, 2836, 4779, 5998, 6264], "restoring_stress_GPa": [24.14, 47.54, 67.53, 63.64, 20.64, -0.01], "expansion_along_the_normal_ang": [0.0, 0.02, 0.05, 0.2, 0.49, 0.58], "gap_on_the_mesh_eV": [1.46, 1.09, 0.47, 0.0, 0.0, 0.0], "shortest_distance_across_the_plane_ang": ["P–B 1.98", "P–B 2.02", "P–B 2.10", "P–B 2.29", "P–B 2.66", "P–B 2.86"]}, "at_the_highest_point_r2SCAN": {"on_the_coarser_mesh_mJ_per_m2": 6253, "nearest_inequivalent_atoms": [{"element": "P", "height_ang": -3.17, "neighbours_ang": "2 B at 1.965, 2 B at 1.971", "bader_charge_e": -0.62}, {"element": "B", "height_ang": -2.03, "neighbours_ang": "2 P at 1.971, 2 P at 1.980", "bader_charge_e": 0.6}, {"element": "P", "height_ang": -0.87, "neighbours_ang": "2 B at 1.980", "bader_charge_e": -0.36}, {"element": "B", "height_ang": 0.87, "neighbours_ang": "2 P at 1.918", "bader_charge_e": 0.32}, {"element": "P", "height_ang": 1.92, "neighbours_ang": "2 B at 1.918, 2 B at 1.981", "bader_charge_e": -0.55}, {"element": "B", "height_ang": 3.08, "neighbours_ang": "2 P at 1.961, 2 P at 1.981", "bader_charge_e": 0.62}], "cell_ang": [[3.208, 0.0, 0.0], [0.0, 3.208, 0.0], [0.0, -1.604, 23.264]], "atoms_ang": ["B 1.604 1.604 0.271", "P 1.604 0.000 1.406", "B 0.000 0.000 2.540", "P 0.000 1.604 3.675", "B 1.604 1.604 4.807", "P 1.604 0.000 5.942", "B 0.000 0.000 7.074", "P 0.000 1.604 8.210", "B 1.604 1.604 9.356", "P 1.604 0.000 10.517", "B 0.000 1.604 12.254", "P 0.000 0.000 13.306", "B 1.604 0.000 14.468", "P 1.604 1.604 15.596", "B 0.000 1.604 16.732", "P 0.000 0.000 17.865", "B 1.604 0.000 18.999", "P 1.604 1.604 20.133", "B 0.000 1.604 21.267", "P 0.000 0.000 22.401"]}}, "perfect_crystal_r2SCAN": {"space_group": "F-43m (216)", "unstrained_cell_to_which_the_indices_refer": {"a_ang": 4.536, "b_ang": 4.536, "c_ang": 4.536, "alpha": 90.0, "beta": 90.0, "gamma": 90.0}, "bulk_modulus_at_fixed_shape_and_sites_GPa": 169, "unstrained_gap_eV": 1.41, "atoms": [{"element": "B", "neighbours_ang": "4 P at 1.964", "bader_charge_e": 0.68}, {"element": "P", "neighbours_ang": "4 B at 1.964", "bader_charge_e": -0.68}]}, "run_times": ["r²SCAN relaxation of the perfect crystal, in the DFT code (2 atoms): 7 s on 8 vCPUs (AMD EPYC).", "a search of paths of slip on the learned potential PET-MAD (12 atoms): 26 s on 16 vCPUs (AMD EPYC).", "r²SCAN single points of the perfect crystal, in the DFT code (20 atoms): 16 s on 8 vCPUs (AMD EPYC).", "r²SCAN relaxations and single points along a slip, in the DFT code, 2 runs (20 atoms): 73 to 287 s each on 16 vCPUs (Intel Xeon).", "HSE06 single points on r²SCAN's structures, in the DFT code (20 atoms): 135 s on 16 vCPUs (AMD EPYC).", "PBEsol search for the perfect crystal's volume, in the DFT code (2 atoms): 4 s on 8 vCPUs (AMD EPYC).", "PBEsol single points on r²SCAN's structures, in the DFT code (20 atoms): 27 s on 16 vCPUs (Intel Xeon).", "LDA search for the perfect crystal's volume, in the DFT code (2 atoms): 3 s on 8 vCPUs (AMD EPYC).", "LDA single points on r²SCAN's structures, in the DFT code (20 atoms): 16 s on 16 vCPUs (AMD EPYC)."]}